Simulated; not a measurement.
{"formula": "Sr7Ru6O21", "space_group": "R3", "property": "band gap", "method": {"name": "HSE06, without phonons or spin–orbit coupling", "program": "dft", "known_error": "In our tests HSE06 and r²SCAN disagreed on which magnets are half-metals, as on Co₂MnSi and Co₂FeSi, and we have no test of one spin's gap against measurement."}, "notes": ["HSE06 exaggerates a metal's splitting of the spins, and can make a half-metal of one that really has no such gap, or no moments.", "The calculation keeps the crystal's symmetry, so it could miss a gap that needs orbitals or charges to order, or atoms to pair.", "Spin–orbit coupling, which is left out, can open a gap in a partly filled 4d or 5d shell.", "The remaining notes are on the crystal's structure and ground state.", "Without a U, r²SCAN can turn an insulating oxide or halide with moments into a metal.", "r²SCAN can give a metal moments that are too large, or that the real one lacks, and can choose the wrong order."], "caution": "The crystal's structure or ground state is in some doubt; see the notes after the results.", "structure": {"cell": {"a": 5.566, "c": 47.293}, "sites": [["Sr", "3a", 0, 0, 0], ["Sr", "3a", 0, 0, 0.0852], ["Sr", "3a", 0, 0, 0.2323], ["Sr", "3a", 0, 0, 0.468], ["Sr", "3a", 0, 0, 0.6156], ["Sr", "3a", 0, 0, 0.7021], ["Sr", "3a", 0, 0, 0.8503], ["Ru", "3a", 0, 0, 0.1601], ["Ru", "3a", 0, 0, 0.3055], ["Ru", "3a", 0, 0, 0.3956], ["Ru", "3a", 0, 0, 0.5405], ["Ru", "3a", 0, 0, 0.7788], ["Ru", "3a", 0, 0, 0.9222], ["O", "9b", 0.0034, 0.5333, 0.991], ["O", "9b", 0.004, 0.4616, 0.6107], ["O", "9b", 0.0035, 0.5483, 0.4705], ["O", "9b", 0.1215, 0.3348, 0.1841], ["O", "9b", 0.1241, 0.7883, 0.5641], ["O", "9b", 0.128, 0.3361, 0.4234], ["O", "9b", 0.1371, 0.8003, 0.0431]], "relaxed_in": "r²SCAN", "starting_structure": "a guess, made by putting other elements into another crystal's structure, and relaxing or resizing it with learned potentials"}, "values": {"band_gap_eV": 0.0, "gap_of_one_spin_eV": 1.77}, "ground_state": {"method": "r²SCAN", "program": "dft", "energy_above_hull_meV_per_atom": 4, "band_gap_eV": 0.0, "magnetic_order": "ferrimagnetic"}, "notes_on_the_results": {"notes": ["It is a half-metal in HSE06: the majority spin has a gap of 1.77 eV, with the Fermi level about 1.1 eV above the gap's lower edge.", "In r²SCAN it is a half-metal too.", "The remaining notes are on the crystal's structure and ground state.", "The crystal's structure is within 0.1 Å of space group R32.", "The crystal's relaxation began in space group R-3 with 34 atoms in the primitive cell, and didn't keep that symmetry.", "The ground state leaves out spin–orbit coupling, which is strong on Ru, and can change or remove the moments, and with them the order and any gap."]}, "run_times": {"this_property": ["HSE06 single point with band energies, 2 runs (34 atoms, 49 k-points, bands at 6 k-points, spin-polarised): 14 to 45 min each on 32 vCPUs (AMD EPYC).", "PBEsol+U single point (34 atoms, 16 k-points, spin-polarised): 51 s on 4 vCPUs (AMD EPYC).", "PBEsol+U single point (34 atoms, 16 k-points, spin-polarised): 3.2 min on 16 vCPUs (AMD EPYC).", "PBEsol+U search for the lowest filling of the orbitals (34 atoms, 16 k-points, spin-polarised, light settings): 6.9 min on 16 vCPUs (AMD EPYC).", "PBEsol+U single point, 4 runs (34 atoms, 16 k-points, spin-polarised): 63 s to 2.5 min each on 4 vCPUs (AMD EPYC), summing to 6.0 min.", "PBEsol+U single point, with its SCF unconverged (34 atoms, 16 k-points, spin-polarised): 3.5 min on 4 vCPUs (AMD EPYC).", "Together these used 34 vCPU-hours."]}}